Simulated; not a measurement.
{"property": "binding of a point defect to a dislocation", "host": "W", "host_structure": "bcc", "dislocation": "1/2⟨111⟩ 71° mixed dislocation", "burgers_vector": "1/2⟨111⟩, 2.73 Å long", "line": "⟨111⟩", "glide_plane": "{110}", "defect": "Co in place of W", "series": ["Substitutes for W, and its vacancy, at the 1/2⟨111⟩ 71° mixed dislocation in W, by defect", "Co in place of W at the dislocations of W, by dislocation", "Substitutional Co at the 1/2⟨111⟩ 71° mixed dislocation in bcc elements, by host"], "definition": "The defect's energy in the perfect crystal less that at its best place found at the core, each over the same cell without it, so that a positive value means attraction. The defect is defined by the atoms added and removed, and may take any shape.", "cell": "A periodic cell of 609 atoms, 8.2 Å long along the line, has two straight dislocations of opposite sign. Each lies 22 Å from the nearest other, and the cell was strained to cancel its mean normal stresses across the line, which leaves shear stresses of up to 0.9 GPa. One dislocation takes the defect.", "method": "Plane-wave PAW DFT in our DFT code, at 0 K, with no vibrations or spin–orbit coupling. Every run has a cutoff of 330 eV (the middle of its fade, and below the program's default for many elements), with our DFT code's larger frozen core for W, and Gaussian smearing of 0.25 eV. PBEsol relaxed the structures, at its own lattice. The values in r²SCAN and RPBE are single points on those, scaled to each one's own volume. Each supercell's energy follows our DFT code's search for lower electronic states, magnetic ones included. The reference is a perfect supercell of 216 atoms with the same length along the line. Forces are under 0.02 eV/Å, with the atoms over 11 Å across the line from the defect held, on a 1×1×2 k-mesh that is shifted by a quarter step. Half-shifted meshes of 2×2×8 and 3×3×8 in the two cells, run from the same moments with no new search, change PBEsol's binding by -0.04 eV, which is added to each method's value. They also decide between places within 0.08 eV.", "search": "At the core the learned potential PET-OMat made 31 relaxations, from unlike sites and from random leaps. DFT relaxed 5 structures: the lowest of those and some sites picked for their strain or bonding. The perfect crystal was searched likewise, with 1 in DFT.", "known_errors": "This kind of calculation narrowly missed its check against measurements. r²SCAN gave 9 of 13 bindings within a factor of 1.5 (median error 18%), while H in Al, N in Fe, O in Ta and Ag in Al were 36 to 70% too weak. Differences between like cases had 13 of 16 signs right, but a median error of 53%, where 50% was allowed. That covers only the hosts Al, Fe, Ni, Cu, Ag, Ta and W. In a test with embedded-atom potentials, this cell bound a vacancy 9% more strongly in W and 9% more strongly in Fe than a cell over twice as wide. In 5 DFT repeats, a line at least half as long again changed the binding by 0.015 eV (3%) on average. In 11 random cases, a search twice as wide and from another seed changed none by over 0.03 eV (3%). On nine bindings in Al, Cu, Mo and W, eight of them in smaller cells, r²SCAN in VASP differed by 0.012 eV (2%) on average, and by at most 0.035 eV (9%). On 27 in Al, Nb and Ta it differed by 0.029 eV (4%) on average, and most for Fe, whose moments differed too: by 0.12 eV (14%) in Ta, and by 0.23 eV in Nb, where our DFT code found no binding. In 58 tests of r²SCAN, PBEsol and RPBE on small cells, these settings gave forces within 0.5% of those at 600 eV with the default cores.", "doubts": ["Some of these results are doubtful; see the notes after them."], "binding_energy_eV": {"PBEsol": 1.61, "r²SCAN": 1.27, "RPBE": 1.34}, "agreement": "All find attraction. They span 0.34 eV, or 24% of their mean size.", "by_place": {"about": "PBEsol's binding at each unlike place that it relaxed, on the relaxations' mesh, plus the finer meshes' change of the best place's binding. So the other rows can be 0.1 eV off.", "columns": ["x from the core's middle (Å)", "y", "the clean site's volume (% over the crystal's)", "nearest atoms", "binding (eV)"], "rows": [[-1.2, -0.6, -3.1, "12 W at 2.40–2.99 Å", 1.61], [1.2, -0.6, -2.9, "11 W at 2.40–2.98 Å", 1.58], [0.0, -2.8, -5.1, "14 W at 2.58–3.14 Å", 0.51], [-0.6, 1.8, 13.0, "9 W at 2.50–2.97 Å", 0.45], [-16.2, 0.2, -0.1, "14 W at 2.71–3.13 Å", 0.0, "between the dislocations"]]}, "structures_in_PBEsol": {"about": "Of the main states. Atoms are given in Å from the guest, with z along the line, and at the core y normal to {110}. The crystal's nearest neighbours are 2.73 Å apart. A Löwdin charge depends on its basis, and suits only a comparison of the two places.", "clean_core": {"atoms_unlike_the_crystal's_by_common_neighbour_analysis_in_2.73_ang_of_line": {"other": 4}}, "at_the_core": {"ang_from_the_core's_middle": 1.4, "side": "the extra half-plane's (compressed)", "clean_site's_Voronoi_volume_percent_over_the_crystal's": -3.1, "nearest_atoms": "12 W at 2.40–2.99 Å", "ang_off_its_site": 0.18, "host_atoms_that_moved_over_0.3_bonds": 0, "Lowdin_charge_e": 0.38, "moment_added_to_the_cell_muB": 0.0, "atoms": ["Co 0.00 0.00 0.00", "W 2.23 0.25 0.86", "W -2.25 0.35 -0.82", "W -1.24 -2.01 0.96", "W 1.21 -2.07 -0.92", "W 0.02 0.15 -2.70", "W 0.03 0.18 2.71", "W -0.24 2.49 1.26", "W -0.28 2.46 -1.43", "W 2.31 0.20 -1.80", "W -1.24 -2.02 -1.75", "W -2.30 0.31 1.86", "W 1.20 -2.07 1.80", "W 2.90 2.58 -0.27", "W -3.11 2.65 0.24"]}, "in_the_perfect_crystal": {"nearest_atoms": "14 W at 2.72–3.12 Å", "ang_off_its_site": 0.0, "host_atoms_that_moved_over_0.3_bonds": 0, "Lowdin_charge_e": 0.51, "moment_added_to_the_cell_muB": 2.2, "guest's_Hirshfeld_moment_muB": 1.48, "atoms": ["Co 0.00 0.00 0.00", "W -1.28 -2.22 0.91", "W 1.28 2.22 -0.91", "W -2.56 0.00 -0.91", "W 2.56 0.00 0.91", "W 1.28 -2.22 -0.91", "W -1.28 2.22 0.91", "W 0.00 0.00 -2.72", "W 0.00 0.00 2.72", "W -1.27 2.21 -1.80", "W 1.27 -2.20 1.80", "W -1.27 -2.21 -1.80", "W 2.55 0.00 -1.81", "W -2.55 0.00 1.81", "W 1.27 2.21 1.81"]}}, "notes_on_the_results": {"doubts": ["The defect's moment at the core is 1.8 μB in r²SCAN, but its structure was relaxed with 0.0."]}, "run_times": ["PBEsol relaxation of the host alone in the dipole's cell, with a search for lower electronic states, in our DFT code (609 atoms): 134 s on one H200.", "a search of a defect's sites and shapes, with the learned potential PET-OMat, 2 runs (216 to 609 atoms): 58 to 71 s each on 16 vCPUs (AMD EPYC).", "PBEsol relaxation of the defect in the dipole's cell, with a search for lower electronic states, in our DFT code, 5 runs (609 atoms): 115 to 219 s each on one H100.", "PBEsol single point of the host alone in the dipole's cell, on a finer mesh, in our DFT code (609 atoms): 82 s on one H100.", "PBEsol single point of the defect in the dipole's cell, on a finer mesh, in our DFT code, 2 runs (609 atoms): 90 s each on one H100.", "r²SCAN single point of the defect in the dipole's cell, with a search for lower electronic states, in our DFT code (609 atoms): 103 s on one H100.", "r²SCAN single point of the host alone in the dipole's cell, with a search for lower electronic states, in our DFT code (609 atoms): 190 s on one H200.", "RPBE single point of the defect in the dipole's cell, with a search for lower electronic states, in our DFT code (609 atoms): 110 s on one H100.", "RPBE single point of the host alone in the dipole's cell, with a search for lower electronic states, in our DFT code (609 atoms): 99 s on one H100.", "PBEsol relaxation of the host alone in the perfect supercell, with a search for lower electronic states, in our DFT code (216 atoms): 1,036 s on 8 vCPUs (AMD EPYC).", "PBEsol relaxation of the defect in the perfect supercell, with a search for lower electronic states, in our DFT code, which lacked memory, which ended unfinished: 1,067 s on 8 vCPUs (AMD EPYC).", "PBEsol relaxation of the defect in the perfect supercell, with a search for lower electronic states, in our DFT code (216 atoms): 580 s on 16 vCPUs (AMD EPYC).", "PBEsol single point of the host alone in the perfect supercell, on a finer mesh, in our DFT code (216 atoms): 25 s on one H200.", "PBEsol single point of the defect in the perfect supercell, on a finer mesh, in our DFT code (216 atoms): 47 s on one H200.", "r²SCAN single point of the defect in the perfect supercell, with a search for lower electronic states, in our DFT code (216 atoms): 1,110 s on 8 vCPUs (AMD EPYC).", "r²SCAN single point of the host alone in the perfect supercell, with a search for lower electronic states, in our DFT code (216 atoms): 1,299 s on 8 vCPUs (AMD EPYC).", "RPBE single point of the defect in the perfect supercell, with a search for lower electronic states, in our DFT code (216 atoms): 812 s on 8 vCPUs (AMD EPYC).", "RPBE single point of the host alone in the perfect supercell, with a search for lower electronic states, in our DFT code (216 atoms): 767 s on 8 vCPUs (AMD EPYC)."]}